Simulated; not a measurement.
{"formula": "Ba4CaB3N6", "space_group": "Im-3m", "property": "orbital make-up of the electronic states", "method": {"name": "r²SCAN, with Löwdin's projections of the states", "program": "our DFT code", "known_error": "In our tests on 61 crystals, our DFT code and VASP agreed within 0.05 eV on a centre and 1 point on a share nine times in ten, but another choice of orbitals often changes a share by 10 to 60% of itself, and typically moves a centre by 0.1 eV, or by 0.3 for an early metal's d and 0.7 for a metal's p."}, "notes": ["Our DFT code projects the states on free atoms' orbitals, made orthogonal by Löwdin's method, and our own script averages over energy, so counts and shares are approximate.", "A shell's centre is the mean energy of the middle 80% of its filled states, over all its element's atoms, and its marks are the means around their 10% and 90% points. Its count includes its share of the bonds, so a formally empty shell has one too.", "What a shell has below the lowest energy that is counted, as in the 2s bands of N, O and F, is left out, so its count can be short.", "Energies are from the Fermi level, and states are counted down to −12 eV, or −17 for Ba 5p. A shell may have gaps between its marks, so its centre is a mean and needn't be a level. Weight in a distant band can pull a mark far out, and the centre too.", "Densities of states are of both spins, and are converged to about 5%, except beside narrow peaks and in dips. Those at the Fermi level are averaged over about 0.1 eV, so beside a steep edge they take in its tail.", "The rest of the states lies in shells that aren't named, such as most elements' outer s, or in no orbital, as between the atoms. Most metals' empty p shells aren't projected on, so their neighbours' counts and shares take in part of that weight.", "The empty d shells of Ba and Ca are projected on for the shares, and not for the counts.", "The d shells of Ba and Ca are wide enough to take in part of the neighbours' states, so their weight at the Fermi level can be too high.", "These states are calculated without spin–orbit coupling, which would split Ba 5p."], "values": {"filled_shells": {"Ba 5p": {"electrons_per_atom": 5.7, "centre_eV": -14.7, "lower_mark_eV": -15.1, "upper_mark_eV": -13.8}, "B 2p": {"electrons_per_atom": 1.5, "centre_eV": -5.91, "lower_mark_eV": -6.4, "upper_mark_eV": -5.2}, "N 2p": {"electrons_per_atom": 4.4, "centre_eV": -5.3, "lower_mark_eV": -7.3, "upper_mark_eV": -3.5}}, "states_at_the_fermi_level_per_eV_per_atom": 0.71, "mean_states_per_eV_per_atom_in_ranges_from_the_fermi_level": {"−1.5 to 0 eV": 0.048, "−0.3 to 0 eV": 0.24, "0 to 0.3 eV": 0.81, "0 to 1.5 eV": 0.56}, "shares_at_the_fermi_level_percent": {"Ba 5d": 62, "Ca 3d": 16, "B 2p": 11, "N 2p": 6, "the rest": 5}, "states_at_the_fermi_level_per_eV_per_atom_of_its_element": {"Ba 5d": 1.55, "Ca 3d": 1.6, "B 2p": 0.36, "N 2p": 0.1}}, "structure": {"cell": {"a": 7.899}, "sites": [["Ba", "8c", 0.25, 0.25, 0.25], ["Ca", "2a", 0, 0, 0], ["B", "6b", 0, 0.5, 0.5], ["N", "12e", 0.3281, 0, 0]], "relaxed_in": "r²SCAN", "starting_structure": "a guess, made by putting other elements into another crystal's structure, and relaxing or resizing it with learned potentials"}, "ground_state": {"method": "r²SCAN", "program": "our DFT code", "energy_above_hull_meV_per_atom": 49, "magnetic_order": "none"}, "notes_on_the_results": {"notes": ["Within 1.5 eV of the Fermi level the density of states, per eV and atom and averaged over about 0.1 eV, is highest (0.81) at +0.25 eV. It stays above half of that from −0.08 to +0.97 eV. Unaveraged, it is under 0.002, as in a gap or a very light band, from about −3.14 to −0.24 eV.", "The remaining notes are on the crystal's structure and ground state.", "The ground state's Fermi level lies about 0.3 eV above a gap of about 2.9 eV, with 1 electron between them for every 14 atoms."]}, "run_times": {"this_property": ["Our DFT code, r²SCAN single point with density of states, 2 runs (14 atoms, 7×7×7 k-mesh, 12×12×12 k-mesh for the density of states): 10 to 14 s each on 16 vCPUs (AMD EPYC).", "Of these, the runs added for the analysis of the shells (methods run: r²SCAN) used 3.7 vCPU-minutes.", "Of these, the runs added for the analysis of the Fermi level (methods run: r²SCAN) used 2.7 vCPU-minutes.", "A calculation may also rest on runs that weren't added for it."]}}